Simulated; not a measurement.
{"property": "how strain changes a point defect's energies", "host": "wurtzite AlN", "formula": "AlN", "defect": "Sc on a site of Al paired with an interstitial N", "symbol": "Sc_Al–N_i", "method": "Plane-wave PAW DFT, in a supercell of 300 sites with one k-point at Γ, Gaussian smearing of 0.01 eV and no symmetry, at 0 K and without vibrations, dispersion or spin–orbit coupling. Each charge starts from its own lowest site, structure and spin, which a search of many sites, rebonded shapes and random moves had found in r²SCAN and HSE06, without strain and with an older build. At the charges 0 and +1 the start is instead a lower state that another HSE06 run had found. HSE06 relaxed the atoms to 0.005 eV/Å without strain, and to 0.01 at each strain of the series. DD-r²SCAN and r²SCAN each moved the atoms again, without strain. Each method has its own lattice and elastic constants, and its cutoff's middle is 510 eV in HSE06, 570 eV in DD-r²SCAN and 570 eV in r²SCAN. DD-r²SCAN is a dielectric-dependent global hybrid on r²SCAN, whose 23.6% of exact exchange is the inverse of r²SCAN's optical permittivity. G₀W₀ gives only the slope of the host's gap, on r²SCAN's orbitals and lattice and among 6×6×2 k-points, and warned that its gap or screening isn't converged. Each relaxed cell was searched for lower electronic states, with an open shell's net spin held. A strained one starts from the unstrained structure and magnetic order, so another form may come lower under strain. Dipoles come from the stress less the perfect supercell's, averaged over the defect's own symmetry. Charged formation energies have Kumagai and Oba's correction, with r²SCAN's static permittivity and its slope in the strain. Their dipoles take the band edge's own slope, in place of the program's estimated offset.", "known_error": "Against measurements, and as a share of their mean size, HSE06 missed the volumes of 12 dopants in Si, Ge, GaAs and diamond by 20% on average, the pressure shifts of 16 levels in Si, Ge, GaAs and InP by 19%, and the traceless dipoles of 6 defects in Si and diamond by 26%, with every clear sign right. Most of those levels' shifts are largely the band's own. No other host was checked, and so no oxide or nitride.", "definitions": "Strain and stress are positive in tension. The conventional cell's a lies along x and its b in the plane of x and y, and tensors are listed as xx, yy, zz, yz, xz and xy. The elastic dipole is minus the formation energy's slope in the strain, with the atoms' chemical potentials fixed. The relaxation volume is that energy's slope in the pressure, where 1 Å³ is 6.24 meV/GPa. It's the crystal's change of volume at a fixed number of sites. An atom's listed neighbours are only its nearest, and may leave out bonds that are over about a tenth longer. A charged defect's values depend on where its electrons go, and have the Fermi level tied to the valence band's top unless they name the conduction band. Where a strain splits either edge, dipoles and slopes take its mean, while the series takes the highest valence state and the lowest conduction one. Under biaxial strain the crystal is a film on the named plane with a free face, and under uniaxial stress a bar along the named direction with free sides, both by linear elasticity. Slopes are for the printed orientation under each equivalent plane or direction. The series takes at each sign the one that lowers the energy most, as if the defect could turn. Each charge is oriented and turned by itself, so the difference of two charges' printed slopes needn't be a level's. The values hold only for the printed form and its copies under the host's symmetry. Any form on an unlike site or along an unlike bond (basal instead of along c, or the reverse) wasn't strained, though it can lie close in energy and have slopes of the other sign.", "notes": ["By the search and further runs it can also take the charge -3, +2 and +3, at which it wasn't strained."], "host_crystal": {"space_group": "P6_3mc", "a_b_c_Å": {"HSE06": [3.105, 3.105, 4.968], "DD-r²SCAN": [3.094, 3.094, 4.951], "r²SCAN": [3.107, 3.107, 4.979]}, "volume_per_atom_Å3": {"HSE06": 10.37, "DD-r²SCAN": 10.26, "r²SCAN": 10.41}, "bulk_modulus_GPa": {"HSE06": 212, "DD-r²SCAN": 220, "r²SCAN": 210}, "elastic_constants_in_HSE06_GPa": {"C11": 406, "C12": 140, "C13": 110, "C33": 381, "C44": 123, "C66": 133}, "band_gap_eV": {"HSE06": 5.62, "DD-r²SCAN": 6.79, "r²SCAN": 4.91}, "gap_under_pressure_meV_per_GPa": {"HSE06": 43.7, "DD-r²SCAN": 43.8, "r²SCAN": 42.1, "G₀W₀": 47.5}, "dipole_to_add_per_unit_charge_for_the_conduction_band_in_HSE06_eV": [12.2, 12.2, 4.4, 0.0, 0.0, 0.0]}, "states": [{"charge": 1, "net_spin_μB": 2, "structure_in_HSE06": {"point_group_within_0.04_Å": "m", "in_words": "One Sc has 4 N at 2.05 to 2.07 Å and 1 N at 2.54 Å, and lies on a site of Al, which in the perfect crystal has 4 neighbours at a mean 1.89 Å. One N has 1 N at 1.26 Å and 2 Al at 1.92 to 1.93 Å, and lies 0.59 Å from a site of N, which in the perfect crystal has 4 neighbours at a mean 1.89 Å. One N has 1 N at 1.26 Å and 2 Al at 1.92 Å, and lies 0.67 Å from a site of N, which in the perfect crystal has 4 neighbours at a mean 1.89 Å. The host's other largest moves are Al by 0.37 Å, Al by 0.35 Å, Al by 0.35 Å and Al by 0.34 Å. The largest moments, in μB, are 0.78 on N and 0.69 on N.", "nearest_atoms_Å": ["Sc 0.00 -0.02 1.95", "N 0.00 0.48 -1.40", "N 0.00 -0.46 -0.55", "Al 0.00 2.15 -0.45", "Al 1.80 -1.09 -0.32", "Al -1.80 -1.09 -0.32", "Al 0.00 0.09 -3.29", "N 0.00 1.95 1.38", "N 1.75 -1.00 1.50", "N -1.75 -1.00 1.50", "N 0.00 0.01 4.03"]}, "Bader_charges_and_volumes_in_HSE06": "Sc +1.96 e and 8.9 Å³; N -0.89 e and 11.5 Å³; N -0.98 e and 11.5 Å³; the perfect host's Al +2.48 e and 3.7 Å³; the perfect host's N -2.48 e and 17.0 Å³", "elastic_dipole_eV": {"HSE06": [20.6, 26.3, 26.4, -4.1, 0.0, 0.0], "DD-r²SCAN": [21.4, 27.3, 27.3, -4.4, 0.0, 0.0], "r²SCAN": [20.5, 26.2, 26.4, -4.2, 0.0, 0.0]}, "relaxation_volume_Å3": {"HSE06": 18.6, "DD-r²SCAN": 18.5, "r²SCAN": 18.7}, "relaxation_volume_with_the_Fermi_level_at_the_conduction_band_Å3": {"HSE06": 25.6, "DD-r²SCAN": 25.5, "r²SCAN": 25.5}, "slopes_of_the_formation_energy": {"meV_per_%_of_biaxial_strain": {"(0 0 1)": {"HSE06": -316, "DD-r²SCAN": -332, "r²SCAN": -321}}, "meV_per_%_of_strain_under_uniaxial_stress": {"[1 0 0]": {"HSE06": -75, "DD-r²SCAN": -80, "r²SCAN": -78}, "[1 1 0], [0 1 0]": {"HSE06": -131, "DD-r²SCAN": -137, "r²SCAN": -133}}}}, {"charge": 0, "net_spin_μB": 1, "structure_in_HSE06": {"point_group_within_0.04_Å": "m", "in_words": "One Sc has 5 N at 2.07 to 2.25 Å and 2 Al at 2.97 Å, and lies 0.19 Å from a site of Al, which in the perfect crystal has 4 neighbours at a mean 1.89 Å. One N has 1 N at 1.36 Å and 2 Al at 1.84 Å, and lies 0.64 Å from a site of N, which in the perfect crystal has 4 neighbours at a mean 1.89 Å. One N has 1 N at 1.36 Å and 2 Al at 1.86 Å, and lies 0.75 Å from a site of N, which in the perfect crystal has 4 neighbours at a mean 1.89 Å. The largest moments, in μB, are 0.53 on N and 0.21 on N.", "nearest_atoms_Å": ["Sc 0.00 -0.07 1.83", "N 0.00 0.46 -1.44", "N 0.00 -0.40 -0.39", "Al 0.00 2.03 -0.48", "Al 0.00 0.02 -3.23", "Al 1.72 -1.11 -0.35", "Al -1.72 -1.11 -0.35", "N 0.00 1.95 1.38", "N 1.77 -1.08 1.50", "N -1.77 -1.08 1.50", "N 0.00 -0.05 3.98"]}, "Bader_charges_and_volumes_in_HSE06": "Sc +1.97 e and 8.7 Å³; N -1.13 e and 11.8 Å³; N -1.41 e and 12.2 Å³", "elastic_dipole_eV": {"HSE06": [22.2, 30.3, 20.4, -3.1, 0.0, 0.0], "DD-r²SCAN": [23.0, 31.3, 21.4, -3.3, 0.0, 0.0], "r²SCAN": [22.0, 29.9, 20.5, -3.0, 0.0, 0.0]}, "relaxation_volume_Å3": {"HSE06": 18.2, "DD-r²SCAN": 18.1, "r²SCAN": 18.3}, "slopes_of_the_formation_energy": {"meV_per_%_of_biaxial_strain": {"(0 0 1)": {"HSE06": -408, "DD-r²SCAN": -422, "r²SCAN": -405}}, "meV_per_%_of_strain_under_uniaxial_stress": {"[1 0 0]": {"HSE06": -93, "DD-r²SCAN": -97, "r²SCAN": -94}, "[1 1 0], [0 1 0]": {"HSE06": -171, "DD-r²SCAN": -177, "r²SCAN": -170}}}}, {"charge": -1, "net_spin_μB": 0, "structure_in_HSE06": {"point_group_within_0.1_Å": "m", "in_words": "One Sc has 5 N at 2.04 to 2.10 Å, and lies on a site of Al, which in the perfect crystal has 4 neighbours at a mean 1.89 Å. One N has 1 N at 1.47 Å, 2 Al at 1.76 to 1.88 Å and 1 Sc at 2.04 Å, and lies 0.78 Å from a site of N, which in the perfect crystal has 4 neighbours at a mean 1.89 Å. A second has the same distances.", "nearest_atoms_Å": ["Sc -0.13 -0.08 -1.26", "N 0.43 -0.60 0.63", "N -0.30 0.67 0.63", "Al -1.88 0.98 1.36", "Al -0.09 -2.12 1.36", "Al 1.46 0.84 1.27", "N 1.58 0.91 -1.84", "N -1.89 0.91 -1.85", "N -0.16 -2.09 -1.85"]}, "Bader_charges_and_volumes_in_HSE06": "Sc +1.90 e and 8.6 Å³; N -1.53 e and 12.2 Å³; N -1.53 e and 12.2 Å³", "elastic_dipole_eV": {"HSE06": [31.1, 30.8, 7.4, -0.1, -0.1, 0.3], "DD-r²SCAN": [32.4, 32.2, 7.7, -0.1, -0.2, 0.1], "r²SCAN": [31.1, 31.0, 6.9, -0.1, -0.2, 0.1]}, "relaxation_volume_Å3": {"HSE06": 16.7, "DD-r²SCAN": 16.7, "r²SCAN": 16.8}, "relaxation_volume_with_the_Fermi_level_at_the_conduction_band_Å3": {"HSE06": 9.7, "DD-r²SCAN": 9.7, "r²SCAN": 10.1}, "slopes_of_the_formation_energy": {"meV_per_%_of_biaxial_strain": {"(0 0 1)": {"HSE06": -575, "DD-r²SCAN": -603, "r²SCAN": -583}}, "meV_per_%_of_strain_under_uniaxial_stress": {"[1 0 0], [1 1 0]": {"HSE06": -206, "DD-r²SCAN": -216, "r²SCAN": -209}, "[0 1 0]": {"HSE06": -200, "DD-r²SCAN": -213, "r²SCAN": -207}}}}], "levels": [{"transition": "(+1/0)", "above_the_valence_band_eV": {"HSE06": 1.84, "DD-r²SCAN": 2.36, "r²SCAN": 1.34}, "growth_of_its_distance_from_the_valence_band_meV_per_GPa": {"HSE06": -3, "DD-r²SCAN": -2, "r²SCAN": -3}, "growth_of_its_distance_from_the_conduction_band_meV_per_GPa": {"HSE06": 46, "DD-r²SCAN": 46, "r²SCAN": 45}}, {"transition": "(0/-1)", "above_the_valence_band_eV": {"HSE06": 2.69, "DD-r²SCAN": 3.25, "r²SCAN": 2.14}, "growth_of_its_distance_from_the_valence_band_meV_per_GPa": {"HSE06": -9, "DD-r²SCAN": -9, "r²SCAN": -9}, "growth_of_its_distance_from_the_conduction_band_meV_per_GPa": {"HSE06": 53, "DD-r²SCAN": 53, "r²SCAN": 51}}], "agreement_of_the_methods": "Each of the defect's volumes and slopes has 3 methods. Of the 17 that aren't close to zero, they agree on every sign, and their range is a median 4% of the largest size. They agree on the order of the charges' volumes.", "series_in_HSE06": {"hydrostatic_pressure": {"volume_change_%": [-1.5, 0.0, 1.5], "pressure_GPa": [3.27, 0.0, -3.08], "band_gap_eV": [5.761, 5.623, 5.485], "charge_+1": {"change_in_formation_energy_meV": [374, 0, -363], "the_same_at_the_conduction_band_meV": [512, 0, -500], "mean_distance_from_Sc_to_its_4_nearest_N_Å": [2.049, 2.059, 2.068], "mean_distance_from_N_to_its_1_nearest_N_Å": [1.262, 1.263, 1.264]}, "charge_0": {"change_in_formation_energy_meV": [366, 0, -355], "mean_distance_from_Sc_to_its_5_nearest_N_Å": [2.11, 2.121, 2.131], "mean_distance_from_N_to_its_1_nearest_N_Å": [1.357, 1.359, 1.362]}, "charge_-1": {"change_in_formation_energy_meV": [334, 0, -326], "mean_distance_from_Sc_to_its_5_nearest_N_Å": [2.06, 2.068, 2.077], "mean_distance_from_N_to_its_1_nearest_N_Å": [1.463, 1.465, 1.467]}, "(+1/0)_above_the_valence_band_eV": [1.833, 1.841, 1.848], "(0/-1)_above_the_valence_band_eV": [2.66, 2.691, 2.72]}, "biaxial_strain_on_(0 0 1)": {"strain_%": [-2.0, -1.0, 0.0, 1.0, 2.0], "stress_GPa": [-10.51, -5.05, 0.0, 4.65, 8.92], "volume_change_per_unit_strain": 1.42, "band_gap_eV": [6.014, 5.84, 5.623, 5.405, 5.189], "rise_of_the_valence_top_beyond_its_mean_slope_meV": [28, -2, 0, -4, -15], "charge_+1": {"change_in_formation_energy_meV": [650, 312, 0, -320, -644], "the_same_at_the_conduction_band_meV": [1041, 529, 0, -537, -1078], "mean_distance_from_Sc_to_its_4_nearest_N_Å": [2.037, 2.048, 2.059, 2.07, 2.081], "mean_distance_from_N_to_its_1_nearest_N_Å": [1.262, 1.262, 1.263, 1.264, 1.264]}, "charge_0": {"change_in_formation_energy_meV": [770, 400, 0, -410, -819], "mean_distance_from_Sc_to_its_5_nearest_N_Å": [2.104, 2.112, 2.121, 2.13, 2.139], "mean_distance_from_N_to_its_1_nearest_N_Å": [1.362, 1.36, 1.359, 1.359, 1.36]}, "charge_-1": {"change_in_formation_energy_meV": [1144, 584, 0, -565, -1111], "mean_distance_from_Sc_to_its_5_nearest_N_Å": [2.047, 2.057, 2.068, 2.079, 2.091], "mean_distance_from_N_to_its_1_nearest_N_Å": [1.457, 1.461, 1.465, 1.468, 1.472]}, "(+1/0)_above_the_valence_band_eV": [1.961, 1.929, 1.841, 1.75, 1.666], "(0/-1)_above_the_valence_band_eV": [3.065, 2.874, 2.691, 2.536, 2.399]}, "uniaxial_stress_along_[1 0 0]_unless_another_is_named": {"strain_%": [-1.0, 0.0, 1.0], "stress_GPa": [-3.53, 0.0, 3.35], "volume_change_per_unit_strain": 0.51, "band_gap_eV": [5.698, 5.623, 5.544], "charge_+1": {"direction": ["[1 0 0]", null, "[1 1 0]"], "change_in_formation_energy_meV": [71, 0, -135], "the_same_at_the_conduction_band_meV": [146, 0, -213], "mean_distance_from_Sc_to_its_4_nearest_N_Å": [2.055, 2.059, 2.063], "mean_distance_from_N_to_its_1_nearest_N_Å": [1.262, 1.263, 1.263]}, "charge_0": {"direction": ["[1 0 0]", null, "[1 1 0]"], "change_in_formation_energy_meV": [89, 0, -179], "mean_distance_from_Sc_to_its_5_nearest_N_Å": [2.118, 2.121, 2.124], "mean_distance_from_N_to_its_1_nearest_N_Å": [1.358, 1.359, 1.358]}, "charge_-1": {"direction": ["[0 1 0]", null, "[1 0 0]"], "change_in_formation_energy_meV": [200, 0, -209], "mean_distance_from_Sc_to_its_5_nearest_N_Å": [2.065, 2.068, 2.073], "mean_distance_from_N_to_its_1_nearest_N_Å": [1.464, 1.465, 1.466]}, "(+1/0)_above_the_valence_band_eV": [1.858, 1.841, 1.797], "(0/-1)_above_the_valence_band_eV": [2.803, 2.691, 2.661]}}, "run_times": ["HSE06 relaxation and search for lower states of the perfect supercell, in the DFT code (300 atoms): 30 s on one H100.", "HSE06 relaxation and search for lower states, in the DFT code, 3 runs (301 atoms): 32 to 37 s each on one H100.", "HSE06 relaxations and searches for lower states under strain of the perfect supercell, in the DFT code, 5 runs (300 atoms): 50 to 97 s each on one H200.", "HSE06 relaxations and searches for lower states under strain, in the DFT code, 3 runs (301 atoms): 196 to 245 s each on one H100.", "DD-r²SCAN relaxation and search for lower states of the perfect supercell, in the DFT code (300 atoms): 43 s on one H200.", "DD-r²SCAN relaxation and search for lower states, in the DFT code, 3 runs (301 atoms): 42 to 50 s each on one H100.", "r²SCAN relaxation and search for lower states of the perfect supercell, in the DFT code (300 atoms): 66 s on 16 vCPUs (AMD EPYC).", "r²SCAN relaxation and search for lower states, in the DFT code, 3 runs (301 atoms): 182 to 291 s each on 16 vCPUs (AMD EPYC 9755, Intel Xeon 6975P-C)."]}